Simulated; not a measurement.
{"reaction": "RuH2F3 + AlH3 → RuH3F2 + AlH2F", "what": "Exchange of ligands in the gas: F on Ru changes places with H on the Al of AlH3.", "about": "One reaction of two uncharged molecules in the gas. The first is a precursor for atomic layer or chemical vapour deposition, a fragment of one or the product of its earlier exchanges, and the other a co-reactant, etchant, by-product or radical that it may meet. Such reactions run where doses overlap, and are only analogues of those on a surface. The reaction was listed by rule, so the same pair may react faster in another way, and its molecules may never have been made. Each is taken as a monomer, though some, such as BH3 and many of Al's, dimerise. Formulas show which atoms are joined, and no multiple bonds.", "method": {"program": "PySCF 2.15.1, in Gaussian basis sets with density fitting. Elements beyond Kr have scalar-relativistic core potentials, and lighter ones no relativity.", "search": "The learned potential OrbMol-v2 searched each molecule's shapes, conformers and spins. It sought the path from random guesses with the bonds half made, and by drawing the free molecules together, and followed each saddle down on both sides. Isomers of one complex are taken to interconvert freely.", "structures": "The lowest few forms of each molecule and the lowest path's saddles were relaxed in ωB97X-D3(BJ), in def2-TZVP with def2-SVP on C and H. So were that path's intermediates, and the reactants' complex and the deepest one where the potential binds them by over 34 kJ/mol, in one whole spin. That functional also gave the harmonic vibrations (by finite differences), the dipoles, the Mayer bond orders and the Hirshfeld charges, whose free atoms are spherical, spin-restricted Hartree–Fock ones.", "energies": "Single points on those structures in def2-TZVPD, with no counterpoise correction. ωB97M-V is the main method, and each molecule has the spin that is lowest in it. Open shells are unrestricted, and so is a singlet saddle, pair's complex or molecule with a partly filled d shell, where ωB97X-D3(BJ) finds that lower. Those states were tested for stability only in that functional, from which the others start. The d⁰ molecules of Cr, Ru and Os were tested too, unless a doubt says otherwise, but are taken as open shells only where all four functionals prefer that by 8 kJ/mol or more, since exact exchange favours it. Other singlet molecules are restricted and untested. r²SCAN has no exact exchange, and usually puts barriers too low. Spin–orbit coupling is left out, but for the levels of free O, OH and halogen atoms, which are from separate first-order PBE0 runs in our DFT code.", "CCSD(T)": "On restricted Hartree–Fock orbitals with a frozen core, in def2-TZVPP, plus MP2's change on going to def2-QZVPP. It isn't extrapolated to a complete basis. Transition metals' outer s and p shells, and the d shells of Ga to Br and In to I, are correlated in these valence bases with no counterpoise correction, which overbinds their saddles and complexes (by up to 26 kJ/mol, or 39%, in a few tests in MP2).", "thermal_terms": "Ideal gases at 1 bar, of rigid rotors with unscaled harmonic vibrations, each in one conformer. The entropy of modes under about 100 cm⁻¹ is damped by Grimme's formula. All the methods share these terms."}, "known_errors": ["Against measurements on small molecules, ωB97M-V missed three of our five marks. Its reaction enthalpies are off by 7 kJ/mol on average (8%) in 27 cases with no transition metal, which passed, and by 20 (24%) in 14 with one, which missed. Its 16 rates of abstraction are off threefold on average, which passed. Its 12 other rates are off twentyfold, and their changes between like cases by 106%, which missed. The worst are its only two of transition metals: Ti(NMe2)4 with NH3 is ten million times too slow, for no known reason, and Fe(CO)4 with H2, which changes spin, 20,000 times too fast. Its 20 activation energies are off by 7 kJ/mol (42%), which missed. In that order CCSD(T), which lacks that Ti case, is off by 6%, 16%, elevenfold, eightfold and 21%. Four more cases have no calculated rate. Nearly all the rates are of silanes and germanes, and none is of Mo, W, Ru, Rh or Ir, nor of an exchange between centres, a silylation, an addition to an oxo or a transfer of O.", "In 47 random cases with a rate, most of them small, a separate search from other random starts gave one over ten times higher in 1 (2%), by 300,000 times, and over ten times lower in 2.", "DFT refines only the potential's lowest saddle for a stage, unless that fails. "], "caution": "Some of these results are doubtful; see the notes after them.", "molecules": {"RuH2F3": {"spin": "doublet", "reacting_bonds": ["Ru–F 1.80 Å, order 0.85"], "charges_e": ["Ru +0.71"], "dipole_D": 0.96, "symmetry_number": 1}, "AlH3": {"spin": "singlet", "reacting_bonds": ["Al–H 1.59 Å, order 0.95"], "charges_e": ["Al +0.49"], "dipole_D": 0.0, "symmetry_number": 6}, "RuH3F2": {"spin": "doublet", "reacting_bonds": ["Ru–H 1.57 Å, order 0.68"], "charges_e": ["Ru +0.59"], "dipole_D": 1.13, "symmetry_number": 1}, "AlH2F": {"spin": "singlet", "reacting_bonds": ["Al–F 1.66 Å, order 1.08"], "charges_e": ["Al +0.61"], "dipole_D": 1.37, "symmetry_number": 2}}, "reaction_enthalpy_at_298_K_kJ_mol": {"ωB97M-V": -326.4, "PW6B95-D3(BJ)": -314.5, "PBE0-D3(BJ)": -312.4, "r²SCAN-D4": -289.0, "CCSD(T)": -328.0, "range": "39.0 kJ/mol, 12% of their mean size", "signs": "agree"}, "of_which_zero_point_kJ_mol": 0.8, "reaction_entropy_at_298_K_J_mol_K": 18.3, "ωB97M-V_reaction_free_energy_at_1_bar_kJ_mol": {"100 °C": -333.4, "200 °C": -335.6, "300 °C": -337.8, "400 °C": -340.0}, "paths": [{"whole_spin": "doublet", "tries": 240, "path": "None was found, which doesn't show that the reaction is slow."}], "doubts": ["Some of these results are doubtful; see the notes after them."], "notes_on_the_results": {"caution": ["No quartet minimum was found for RuH2F3. In ωB97X-D3(BJ) every such start rearranged, the best to a form at least 186 kJ/mol lower, in which a new F–H bond has formed and a ligand has left the Ru. So the values below are for a high-lying doublet, and not for what would really be there."], "doubts": ["In ωB97X-D3(BJ) RuH2F3 has a quartet form at least 186 kJ/mol lower, in which a new F–H bond has formed and a ligand has left the Ru, so it may not last."]}, "run_times": ["search over shapes, conformers and spins, with the learned potential OrbMol-v2, 4 runs (4 to 6 atoms): 10 to 25 s each on 4 vCPUs (AMD EPYC, Intel Xeon).", "ωB97X-D3(BJ) relaxations and vibrations, and single points in four functionals, in PySCF, 2 runs (6 atoms): 609 to 3,064 s each on 16 vCPUs (AMD EPYC, Intel Xeon).", "ωB97X-D3(BJ) relaxations and vibrations, and single points in four functionals, in PySCF, 2 runs (4 atoms): 15 to 22 s each on 4 vCPUs (AMD EPYC).", "search for a reaction's path, with the learned potential OrbMol-v2, 2 runs (10 atoms): 120 to 507 s each on 16 vCPUs (AMD EPYC, Intel Xeon).", "CCSD(T) in a triple-zeta basis, and MP2 in that and a quadruple-zeta one, in PySCF, 2 runs (6 atoms): 357 to 1,291 s each on 8 vCPUs (AMD EPYC).", "CCSD(T) in a triple-zeta basis, and MP2 in that and a quadruple-zeta one, in PySCF, 2 runs (4 atoms): 7 to 49 s each on 4 vCPUs (AMD EPYC)."]}